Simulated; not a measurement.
{"series": "Pairs of N on a site of O with a defect on a site of O in rutile GeO2, at the charge -1", "what_changes": "the partner", "about": "These values are gathered from the members' own records, and the series may have further members that aren't given here. A pair of members is compared in the methods that have both. The methods disagree on it if two put it in opposite orders, each by more than any stated margin, and it's otherwise too close to tell if one is within that margin. Signs are counted likewise. A percentage is null where the mean size is within the margin. Agreement between methods doesn't show that they're right.", "quantities": [{"quantity": "the relaxation volume with the Fermi level tied to the valence band's edge, in Å³", "methods_and_checks": ["Plane-wave PAW DFT, from supercells' stresses, with each method on its own lattice. Against measurements, and as a share of their mean size, HSE06 missed the volumes of 12 dopants in Si, Ge, GaAs and diamond by 20% on average, the pressure shifts of 16 levels in Si, Ge, GaAs and InP by 19%, and the traceless dipoles of 6 defects in Si and diamond by 26%, with every clear sign right. Most of those levels' shifts are largely the band's own. No other host was checked, and so no oxide or nitride."], "members": [{"member": "N on a site of O", "HSE06": 5.0, "DD-r²SCAN": 4.9, "r²SCAN": 4.8}, {"member": "a vacancy of O", "HSE06": 4.6, "DD-r²SCAN": 3.8, "r²SCAN": 4.7}], "agreement": {"margin": 0.7, "all methods": {"on_each_member's_sign": {"agree": 2, "disagree": 0}, "on_each_pair's_order": {"agree": 0, "disagree": 0, "too_close_to_tell": 1}}, "DD-r²SCAN against HSE06": {"on_each_member's_sign": {"agree": 2, "disagree": 0}, "on_each_pair's_order": {"agree": 0, "disagree": 0, "too_close_to_tell": 1}, "mean_difference": -0.45, "mean_absolute_difference_as_percent_of_the_mean_size": 9.4, "mean_absolute_difference_in_changes_between_members_as_percent_of_their_mean_size": null}, "r²SCAN against HSE06": {"on_each_member's_sign": {"agree": 2, "disagree": 0}, "on_each_pair's_order": {"agree": 0, "disagree": 0, "too_close_to_tell": 1}, "mean_difference": -0.05, "mean_absolute_difference_as_percent_of_the_mean_size": 3.1, "mean_absolute_difference_in_changes_between_members_as_percent_of_their_mean_size": null}}}]}